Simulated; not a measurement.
{"property": "wetting of a surface by a metal: the energies of its first pseudomorphic layers", "metal": "Os", "substrate": "Pd(110)", "series": ["Whole layers on Pd(110), by the metal", "Whole layers of Os, by the substrate"], "slab": "The slab was cut from the bulk crystal, and its lowest 3 atoms are held. Its cell has 11 atoms.", "method": "Plane-wave PAW DFT, with a dipole correction, a 17×12 k-mesh shifted off Γ and 0.15 eV of Gaussian smearing, from which the energies are extrapolated to none. r²SCAN+rVV10 (cutoff 570 eV) chose the structures. PBEsol (420 eV), rev-vdW-DF2 (420 eV) and RPBE (420 eV) relaxed those again wherever they give a value, with no wider search. Each of these has its own lattice constant. In the DFT code each final energy had a search for lower electronic states with collinear spins, which doesn't try every magnetic order. There is no spin–orbit, zero-point or thermal term, and no vibrations were calculated. The free atom is in each method's lowest state, which needn't be the real atom's.", "search": "Each layer has one atom in the face's smallest cell. It was relaxed from each deep hollow of the best stack so far. The stacks of two and three were also built whole on the clean slab, with each layer in either of its two deepest places, and relaxed. Each method then relaxed the best again from a shifted start with no symmetry, while the other places may be saddles. The buried layer began as the first, with its atom and the substrate's top one swapped. The face's smallest cell allows nothing with a longer period, such as a slightly denser or looser layer, a dislocation, a ripple, or an alloy or antiferromagnetic order within a layer, any of which could lie lower. The clean face is unreconstructed too, which favours wetting where the real one reconstructs.", "definitions": "A layer's energy is the best stack's with it less the best without it, for each atom, over the unstrained bulk metal. If the first is negative, a whole layer is lower than large islands on this bare surface, so the metal wets it in equilibrium. If it's positive, this pseudomorphic layer alone doesn't wet.", "known_errors": "This method missed our own mark against measurements. In r²SCAN+rVV10 the first layer's sign gave the observed growth in 29 of 35 pairs, and wrongly said 'wets' in 1 and 'does not wet' in 5, while guessing that metals alone are wetted gets 29. Most of the latter misses are cobalt's. Real growth needn't be in equilibrium, and no nitride or carbide was among those pairs. On twelve of their own faces, metals' layers, which should be zero, were within 0.04 eV of it (about 1% of their cohesive energies). The smallest cell can hold a layer that isn't stable. ", "doubts": ["Some of these results are doubtful; see the notes after them."], "layers'_energies_over_the_bulk_metal_eV": {"layer 1": {"r²SCAN+rVV10": 1.89, "PBEsol": 1.72, "rev-vdW-DF2": 1.7, "RPBE": 1.81}, "layer 2": {"r²SCAN+rVV10": -0.25, "PBEsol": -0.25, "rev-vdW-DF2": -0.22, "RPBE": -0.18}, "layer 3": {"r²SCAN+rVV10": 0.36, "PBEsol": 0.31, "rev-vdW-DF2": 0.32, "RPBE": 0.34}}, "agreement_on_the_sign": {"layer 1": "all 4 methods agree", "layer 2": "all 4 methods agree", "layer 3": "all 4 methods agree"}, "first_layer's_change_of_the_surface_energy_J_per_m2": {"r²SCAN+rVV10": 2.83, "PBEsol": 2.6, "rev-vdW-DF2": 2.51, "RPBE": 2.59}, "first_layer's_binding_against_free_atoms_eV": {"r²SCAN+rVV10": 6.67, "PBEsol": 7.74, "rev-vdW-DF2": 7.01, "RPBE": 5.79}, "first_layer_buried_under_the_substrate's_top_layer_over_lying_on_it_eV": {"r²SCAN+rVV10": -0.86, "PBEsol": -0.92, "rev-vdW-DF2": -0.85, "RPBE": -0.82}, "free_atom's_unpaired_electrons": {"r²SCAN+rVV10": 4.0, "PBEsol": 4.0, "rev-vdW-DF2": 4.0, "RPBE": 4.0}, "bulk_metal_cohesive_energy_eV": {"r²SCAN+rVV10": 8.56, "PBEsol": 9.46, "rev-vdW-DF2": 8.71, "RPBE": 7.59}, "in_r²SCAN+rVV10": {"surface_cell_ang": [[2.751, 0.0], [0.0, 3.89]], "bulk_metal": "hcp, with a = 2.731 Å and c = 4.309 Å", "principal_strains_of_the_layers_percent": {"against fcc (110) at the same volume per atom": [1.9, 1.9]}, "clean_slab": {"work_function_eV": 4.79}, "with 1 layer": {"neighbours_beneath_from_the_first_layer_up": ["1 Pd at 2.54 Å and 4 Pd at 2.59 Å, and straight above Pd at a depth of 2.54 Å"], "bader_charges_from_the_first_layer_up_e": [0.13], "Hirshfeld_moments_from_the_first_layer_up_muB": [0.74], "top_layer's_d_band_centre_within_-10_to_8_eV_of_the_Fermi_level_eV": -1.59, "work_function_eV": 4.94, "atoms_ang": ["Pd 0.000 0.000 2.000", "Pd 1.376 1.945 3.376", "Pd 0.000 0.000 4.751", "Pd 1.376 1.945 6.140", "Pd 0.000 0.000 7.508", "Pd 1.376 1.945 8.891", "Pd 0.000 0.000 10.270", "Pd 1.376 1.945 11.657", "Pd 0.000 0.000 13.023", "Pd 1.376 1.945 14.405", "Pd 0.000 0.000 15.943", "Os 1.376 1.945 16.950"]}, "with 2 layers": {"neighbours_beneath_from_the_first_layer_up": ["4 Pd at 2.83 Å and 1 Pd at 2.86 Å, and straight above Pd at a depth of 2.86 Å", "1 Pd at 2.55 Å and 4 Os at 2.59 Å, and straight above Pd at a depth of 2.55 Å"], "bader_charges_from_the_first_layer_up_e": [0.08, 0.01], "Hirshfeld_moments_from_the_first_layer_up_muB": [0.03, -0.05], "top_layer's_d_band_centre_within_-10_to_8_eV_of_the_Fermi_level_eV": -1.61, "work_function_eV": 4.81, "atoms_ang": ["Pd 0.000 0.000 2.000", "Pd 1.376 1.945 3.376", "Pd 0.000 0.000 4.751", "Pd 1.376 1.945 6.142", "Pd 0.000 0.000 7.507", "Pd 1.376 1.945 8.891", "Pd 0.000 0.000 10.271", "Pd 1.376 1.945 11.649", "Pd 0.000 0.000 13.025", "Pd 1.376 1.945 14.404", "Pd 0.001 0.000 15.734", "Os 1.376 1.945 17.269", "Os 2.752 3.890 18.282"]}, "with 3 layers": {"neighbours_beneath_from_the_first_layer_up": ["1 Pd at 2.71 Å and 4 Pd at 2.74 Å, and straight above Pd at a depth of 2.71 Å", "1 Pd at 2.75 Å and 4 Os at 2.76 Å, and straight above Pd at a depth of 2.75 Å", "1 Os at 2.48 Å and 4 Os at 2.61 Å, and straight above Os at a depth of 2.48 Å"], "bader_charges_from_the_first_layer_up_e": [0.15, 0.06, -0.06], "Hirshfeld_moments_from_the_first_layer_up_muB": [0.06, -0.01, 0.05], "top_layer's_d_band_centre_within_-10_to_8_eV_of_the_Fermi_level_eV": -1.77, "work_function_eV": 4.62, "atoms_ang": ["Pd 0.000 0.000 2.000", "Pd 1.376 1.945 3.376", "Pd 0.000 0.000 4.751", "Pd 1.375 1.945 6.141", "Pd 0.000 0.000 7.507", "Pd 1.375 1.945 8.888", "Pd 0.000 0.000 10.273", "Pd 1.375 1.945 11.646", "Pd 0.000 0.000 13.031", "Pd 1.375 1.945 14.435", "Pd -0.001 0.000 15.799", "Os 1.374 1.945 17.146", "Os 2.750 3.890 18.549", "Os 4.125 5.836 19.623"]}, "with the buried layer": {"top_atoms_ang": ["Pd 0.000 0.000 13.045", "Pd 1.376 1.945 14.399", "Os 0.000 0.000 15.723", "Pd 1.376 1.945 17.017"]}}, "notes_on_the_results": {"doubts": ["The program questioned the state or energy of the stack of 1 in r²SCAN+rVV10 (unconfirmed_state), the stack of 1 in RPBE (unconfirmed_state), the stack of 3 in r²SCAN+rVV10 (unconfirmed_state), the stack of 3 in RPBE (unconfirmed_state), the clean slab in r²SCAN+rVV10 (unconfirmed_state) and the clean slab in RPBE (unconfirmed_state).", "The clean slab is magnetic in r²SCAN+rVV10 and RPBE, which may be an artefact, and the energies there include whatever of that magnetism the metal quenches."]}, "run_times": ["r²SCAN+rVV10 relaxation of a bulk metal in the DFT code, 2 runs (1 to 2 atoms): 9 to 18 s each on 8 vCPUs (AMD EPYC).", "r²SCAN+rVV10 relaxation of a clean slab (11 atoms): 249 s on 16 vCPUs (AMD EPYC).", "r²SCAN+rVV10 relaxation of whole layers, with the search for lower states, in the DFT code, 16 runs (12 to 14 atoms): 500 to 1,924 s each on 8 vCPUs (AMD EPYC, AMD EPYC 9755, Intel Xeon).", "r²SCAN+rVV10 relaxation of whole layers from a shifted start, with no symmetry, in the DFT code, 4 runs (12 to 14 atoms): 314 to 394 s each on 8 vCPUs (AMD EPYC).", "PBEsol relaxation of a bulk metal in the DFT code, 2 runs (1 to 2 atoms): 7 to 9 s each on 8 vCPUs (AMD EPYC).", "PBEsol relaxation of a clean slab (11 atoms): 46 s on 16 vCPUs (AMD EPYC).", "PBEsol relaxation of whole layers, with the search for lower states, in the DFT code, 4 runs (12 to 14 atoms): 141 to 204 s each on 8 vCPUs (AMD EPYC).", "PBEsol relaxation of whole layers from a shifted start, with no symmetry, in the DFT code, 4 runs (12 to 14 atoms): 59 to 124 s each on 8 vCPUs (AMD EPYC).", "rev-vdW-DF2 relaxation of a bulk metal in the DFT code, 2 runs (1 to 2 atoms): 9 to 17 s each on 8 vCPUs (AMD EPYC).", "rev-vdW-DF2 relaxation of a clean slab (11 atoms): 37 s on 16 vCPUs (AMD EPYC).", "rev-vdW-DF2 relaxation of whole layers, with the search for lower states, in the DFT code, 4 runs (12 to 14 atoms): 146 to 307 s each on 8 vCPUs (AMD EPYC).", "rev-vdW-DF2 relaxation of whole layers from a shifted start, with no symmetry, in the DFT code, 4 runs (12 to 14 atoms): 91 to 130 s each on 8 vCPUs (AMD EPYC).", "RPBE relaxation of a bulk metal in the DFT code, 2 runs (1 to 2 atoms): 9 to 12 s each on 8 vCPUs (AMD EPYC).", "RPBE relaxation of a clean slab (11 atoms): 29 s on 16 vCPUs (AMD EPYC).", "RPBE relaxation of whole layers, with the search for lower states, in the DFT code, 4 runs (12 to 14 atoms): 229 to 370 s each on 8 vCPUs (AMD EPYC).", "RPBE relaxation of whole layers from a shifted start, with no symmetry, in the DFT code, 4 runs (12 to 14 atoms): 127 to 253 s each on 8 vCPUs (AMD EPYC).", "r²SCAN+rVV10 single point of a clean slab, with the search for lower states, in the DFT code (11 atoms): 228 s on 16 vCPUs (AMD EPYC).", "r²SCAN+rVV10 states of a free atom in the DFT code (1 atoms): 363 s on 8 vCPUs (AMD EPYC).", "PBEsol single point of a clean slab, with the search for lower states, in the DFT code (11 atoms): 67 s on 16 vCPUs (AMD EPYC).", "PBEsol states of a free atom in the DFT code (1 atoms): 23 s on 8 vCPUs (AMD EPYC).", "rev-vdW-DF2 single point of a clean slab, with the search for lower states, in the DFT code (11 atoms): 74 s on 16 vCPUs (AMD EPYC).", "rev-vdW-DF2 states of a free atom in the DFT code (1 atoms): 43 s on 8 vCPUs (AMD EPYC).", "RPBE single point of a clean slab, with the search for lower states, in the DFT code (11 atoms): 130 s on 16 vCPUs (AMD EPYC).", "RPBE states of a free atom in the DFT code (1 atoms): 55 s on 8 vCPUs (AMD EPYC)."]}